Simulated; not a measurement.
{"material": "I4₁/a BaMoO₄(001) on P-42m AgIn₅Se₈(001)", "family": "junctions of semiconductors and insulators", "design": {"substrate": "AgIn5Se8", "film": "BaMoO4", "fit": 1}, "method": "One abrupt interface between two stoichiometric slabs in vacuum, at 0 K, with the film strained to the substrate. Indices are on the axes of each space group's standard setting. Each crystal was relaxed beforehand in r²SCAN+rVV10 in VASP. The learned potential PET-MAD ranked its faces and endings, and with D3 chose the arrangement, and but for magnetic metals and some other magnets set the film's thinning and inner displacements and each slab's far face, which DFT holds as they are. r²SCAN+rVV10 in our DFT code (PAW, 480 eV, dipole correction) relaxed up to 6 Å on each side of the interface, and the same atoms of each slab alone, for up to three pairs of endings. The values are those of the pair with the highest work of separation less the cost of its two cuts, which is the potential's less what the bare slabs gain in DFT. Band edges are those of the unstrained bulk crystals in HSE06, plus any spin–orbit shift from r²SCAN in VASP, lined up by the atoms' potentials in each slab's middle, and followed to the interface along any field there.", "check_against_measurements": {"summary": "The valence offsets were compared with published measurements on 103 pairs, whatever face was measured, and the conduction offsets on 40, many of them derived from measured gaps. They were 0.91 and 0.93 eV off (root mean square). Half of the valence offsets were within 0.38 eV, but 19 missed by over 1 eV, and the worst by 3.9 eV. Sorted afterwards, those with a face that is said to be made neutral by a partly filled plane, or with a warning of a field, did no better than predicting no change, and those with a gap of over 6 eV were about 1.2 eV off. The work and the dipole are unchecked. About a fifth of the library was added after this comparison: most of its magnets, ordered alloys and semimetals, every crystal of over 24 atoms, and those with Pr, Nd or a noble gas.", "properties": {"valence offset": {"bar": "missed, with a mean error in a change of 0.92 eV, against a bar of 0.35 and 1.76 for predicting no change", "least_change_taken_as_resolved": "0.95 eV"}, "conduction offset": {"bar": "missed, with a mean error in a change of 0.70 eV, against a bar of 0.35 and 1.42 for predicting no change", "least_change_taken_as_resolved": "0.95 eV"}}}, "known_limit": "Our DFT code often warns that a k-mesh, which is shifted off Γ, lacks the crystal's symmetry. For 107 bulk crystals with that warning, the HSE06 gaps were within 0.1 eV of VASP's. Its effect on the slabs is untested.", "warnings": ["Nothing tests how far the two crystals would react in time, or whether this interface could be grown. Other faces, endings or oxygen contents can give very different values."], "caution": "Some of these results are doubtful; see the notes after them.", "substrate": {"formula": "AgIn5Se8", "space_group": "P-42m", "lattice_lengths_A": [5.809, 5.809, 11.733], "face": "(001)", "cells_in_the_ending": 2, "outer_planes_before_relaxing": "Ag, Se₄ at 1.4 Å, In₄ at 2.9 Å", "on_the_relaxed_bare_face": "each element's outermost atom lies at a depth of 0.0 Å for Ag, 0.1 Å for Se and 1.7 Å for In", "hse06_gap_eV": 1.18, "r2scan_rvv10_gap_without_spin_orbit_coupling_eV": 0.64, "spin_orbit_coupling_included": true, "bare_ionisation_energy_eV": 6.03, "bare_electron_affinity_eV": 4.85}, "film": {"formula": "BaMoO4", "space_group": "I4_1/a", "lattice_lengths_A": [5.588, 5.588, 12.626], "face": "(001)", "cells_in_the_ending": 1, "outer_planes_before_relaxing": "O₂, BaMo at 1.0 Å, O₂ at 2.0 Å", "on_the_relaxed_bare_face": "each element's outermost atom lies at a depth of 0.0 Å for O, 0.9 Å for Ba and 1.0 Å for Mo", "note": "The lattice lengths are the unstrained crystal's, and the bare levels the strained film's.", "hse06_gap_eV": 5.52, "r2scan_rvv10_gap_without_spin_orbit_coupling_eV": 4.45, "spin_orbit_coupling_included": true, "bare_ionisation_energy_eV": 7.97, "bare_electron_affinity_eV": 2.44}, "fit": "2 cells of BaMoO₄(001) on 2 of AgIn₅Se₈(001), with [100] along [010], in 67.5 Å² and 128 atoms; the film is strained by +4.0% and +4.0% in the plane and −3.9% along its normal", "values": {"valence_offset_eV": -2.05, "conduction_offset_eV": 2.29, "work_of_separation_J_per_m2": 0.43, "shortest_distance_across_A": 2.49, "interface_dipole_eV": -0.12, "alignment": "straddling (type I), with the lower conduction edge in AgIn₅Se₈ and the higher valence edge in AgIn₅Se₈"}, "standard_errors": {}, "definitions": {"valence_offset_eV": "The film's valence edge less the substrate's.", "conduction_offset_eV": "The film's conduction edge less the substrate's.", "work_of_separation_J_per_m2": "The energy to part the interface into two relaxed slabs, with the film still strained.", "shortest_distance_across_A": "The shortest distance between an atom of the substrate and one of the film.", "interface_dipole_eV": "How far joining raises the film's levels against the substrate's, from where a common vacuum level puts them."}, "search": ["the learned potential PET-MAD, with D3's dispersion, relaxed 32 placings, and has a work of separation of 0.41 J/m² for this one", "AgIn₅Se₈(001) is made neutral by a partly filled outer plane, and ends, before relaxing and in 2 cells of its face, in Ag, Se₄ at 1.4 Å, In₄ at 2.9 Å", "BaMoO₄ ends, before relaxing and in one cell of its face, in O₂, BaMo at 1.0 Å, O₂ at 2.0 Å"], "other_endings": [], "bonding": "shortest distance across 2.49 Å (O–Ag, the film's atom first); contacts within 1.17 times their covalent radii and 0.7 Å of both atoms' shortest: Ba–Se 5.9 per nm² at 3.59–3.76 Å", "structure": {"cell_A": [[0.0, 5.809, 0.0], [-11.618, 0.0, 0.0], [0.0, 0.0, 53.76]], "symbols": "Ag Se Se Se Se In In In In Se Se Se Se In In Se Se Se Se In In In In Se Se Se Se Ag Ag Se Se Se Se In In In In Se Se Se Se In In Se Se Se Se In In In In Se Se Se Se Ag O O Ba Mo O O O O Ba Mo O O O O Ba Mo O O O O Ba Mo O O O O Ba Mo O O O O Ba Mo O O O O Ba Mo O O O O Ba Mo O O O O Ba Mo O O O O Ba Mo O O O O Ba Mo O O O O Ba Mo O O", "substrate_atoms": 56, "positions_from_the_learned_potential_A": [[-0.0, 0.0, 6.83], [-1.73, 1.73, 7.03], [-4.37, 4.37, 6.97], [-7.25, 1.46, 6.97], [-9.89, 4.08, 7.03], [-11.62, 2.91, 8.57], [-3.01, 5.8, 8.52], [-5.81, 2.91, 8.47], [-8.6, 0.02, 8.53], [-1.34, 4.53, 10.2], [-4.52, 1.35, 10.22], [-7.1, 4.46, 10.23], [-10.28, 1.29, 10.2], [-2.9, 2.9, 11.54], [-8.71, 2.9, 11.54], [-1.31, 1.31, 12.84], [-4.5, 4.5, 12.84], [-7.11, 1.31, 12.84], [-10.31, 4.5, 12.84], [-2.9, 0.0, 14.52], [0.0, 2.9, 14.52], [-8.71, 0.0, 14.52], [-5.81, 2.9, 14.52], [-1.6, 4.21, 16.04], [-4.21, 1.6, 16.04], [-7.41, 4.21, 16.04], [-10.02, 1.6, 16.04], [0.0, 0.0, 17.4], [-5.81, 0.0, 17.4], [-1.6, 1.6, 18.77], [-4.21, 4.21, 18.77], [-7.41, 1.6, 18.77], [-10.02, 4.21, 18.77], [0.0, 2.9, 20.28], [-2.9, 0.0, 20.28], [-5.81, 2.9, 20.28], [-8.71, 0.0, 20.28], [-1.31, 4.5, 21.96], [-4.5, 1.31, 21.96], [-7.11, 4.5, 21.96], [-10.31, 1.31, 21.96], [-2.9, 2.9, 23.27], [-8.71, 2.9, 23.27], [-1.27, 1.38, 24.6], [-4.53, 4.48, 24.6], [-7.1, 1.32, 24.6], [-10.36, 4.42, 24.59], [-2.84, 5.78, 26.17], [-0.01, 2.9, 26.42], [-8.78, 0.02, 26.17], [-5.81, 2.89, 26.32], [-1.47, 4.44, 27.8], [-4.01, 1.68, 27.73], [-7.6, 4.12, 27.73], [-10.13, 1.38, 27.8], [-5.81, 5.81, 28.27], [-10.81, 1.18, 46.93], [-0.85, 4.58, 46.93], [-2.92, 2.87, 45.98], [-0.02, 5.78, 45.95], [-10.32, 4.94, 45.04], [-1.32, 0.8, 45.02], [-1.31, 3.6, 43.93], [-10.33, 2.14, 43.93], [-2.92, 5.78, 42.99], [-0.02, 2.87, 42.96], [-0.75, 1.57, 41.99], [-10.9, 4.17, 41.99], [-2.18, 4.17, 40.95], [-9.46, 1.57, 40.95], [-0.02, 5.78, 39.95], [-2.92, 2.87, 39.97], [-1.63, 2.18, 38.97], [-10.02, 3.56, 38.97], [-10.02, 0.65, 37.9], [-1.64, 5.08, 37.9], [-0.02, 2.87, 36.92], [-2.92, 5.78, 36.89], [-9.46, 4.47, 35.92], [-2.19, 1.27, 35.92], [-10.9, 1.27, 34.88], [-0.74, 4.47, 34.88], [-2.93, 2.87, 33.89], [-0.01, 5.77, 33.91], [-10.34, 5.03, 32.94], [-1.31, 0.71, 32.94], [-1.3, 3.73, 31.92], [-10.34, 2.02, 31.9], [-2.82, 5.77, 30.85], [-0.01, 2.88, 30.99], [-0.87, 1.71, 30.01], [-10.79, 4.07, 30.01], [-5.0, 1.18, 46.93], [-6.66, 4.58, 46.93], [-8.73, 2.87, 45.98], [-5.82, 5.78, 45.95], [-4.51, 4.94, 45.04], [-7.13, 0.8, 45.02], [-7.12, 3.6, 43.93], [-4.53, 2.14, 43.93], [-8.73, 5.78, 42.99], [-5.82, 2.87, 42.96], [-6.56, 1.57, 41.99], [-5.09, 4.17, 41.99], [-7.99, 4.17, 40.95], [-3.65, 1.57, 40.95], [-5.82, 5.78, 39.95], [-8.73, 2.87, 39.97], [-7.44, 2.18, 38.97], [-4.21, 3.56, 38.97], [-4.21, 0.65, 37.9], [-7.44, 5.08, 37.9], [-5.82, 2.87, 36.92], [-8.73, 5.78, 36.89], [-3.65, 4.47, 35.92], [-8.0, 1.27, 35.92], [-5.09, 1.27, 34.88], [-6.55, 4.47, 34.88], [-8.72, 2.87, 33.89], [-5.82, 5.77, 33.9], [-4.53, 5.05, 32.92], [-7.12, 0.69, 32.92], [-7.12, 3.69, 31.84], [-4.52, 2.07, 31.83], [-8.82, 5.8, 30.85], [-5.82, 2.88, 30.91], [-6.63, 1.66, 29.93], [-5.02, 4.12, 29.93]], "relaxed_positions_A": [[-0.0, 0.0, 6.83], [-1.73, 1.73, 7.03], [-4.37, 4.37, 6.97], [-7.25, 1.46, 6.97], [-9.89, 4.08, 7.03], [-11.62, 2.91, 8.57], [-3.01, 5.8, 8.52], [-5.81, 2.91, 8.47], [-8.6, 0.02, 8.53], [-1.34, 4.53, 10.2], [-4.52, 1.35, 10.22], [-7.1, 4.46, 10.23], [-10.28, 1.29, 10.2], [-2.9, 2.9, 11.54], [-8.71, 2.9, 11.54], [-1.31, 1.31, 12.84], [-4.5, 4.5, 12.84], [-7.11, 1.31, 12.84], [-10.31, 4.5, 12.84], [-2.9, 0.0, 14.52], [0.0, 2.9, 14.52], [-8.71, 0.0, 14.52], [-5.81, 2.9, 14.52], [-1.6, 4.21, 16.04], [-4.21, 1.6, 16.04], [-7.41, 4.21, 16.04], [-10.02, 1.6, 16.04], [0.0, 0.0, 17.4], [-5.81, 0.0, 17.4], [-1.6, 1.6, 18.77], [-4.21, 4.21, 18.77], [-7.41, 1.6, 18.77], [-10.02, 4.21, 18.77], [0.0, 2.9, 20.28], [-2.9, 0.0, 20.28], [-5.81, 2.9, 20.28], [-8.71, 0.0, 20.28], [-1.31, 4.5, 21.96], [-4.5, 1.31, 21.96], [-7.11, 4.5, 21.96], [-10.31, 1.31, 21.96], [-2.9, 2.9, 23.27], [-8.71, 2.9, 23.27], [-1.27, 1.38, 24.6], [-4.53, 4.48, 24.6], [-7.1, 1.32, 24.6], [-10.36, 4.42, 24.59], [-2.84, 5.78, 26.17], [-0.01, 2.9, 26.42], [-8.78, 0.02, 26.17], [-5.81, 2.89, 26.32], [-1.47, 4.44, 27.8], [-4.01, 1.68, 27.73], [-7.6, 4.12, 27.73], [-10.13, 1.38, 27.8], [-5.81, 5.81, 28.27], [-10.81, 1.18, 46.93], [-0.85, 4.58, 46.93], [-2.92, 2.87, 45.98], [-0.02, 5.78, 45.95], [-10.32, 4.94, 45.04], [-1.32, 0.8, 45.02], [-1.31, 3.6, 43.93], [-10.33, 2.14, 43.93], [-2.92, 5.78, 42.99], [-0.02, 2.87, 42.96], [-0.75, 1.57, 41.99], [-10.9, 4.17, 41.99], [-2.18, 4.17, 40.95], [-9.46, 1.57, 40.95], [-0.02, 5.78, 39.95], [-2.92, 2.87, 39.97], [-1.63, 2.18, 38.97], [-10.02, 3.56, 38.97], [-10.02, 0.65, 37.9], [-1.64, 5.08, 37.9], [-0.02, 2.87, 36.92], [-2.92, 5.78, 36.89], [-9.46, 4.47, 35.92], [-2.19, 1.27, 35.92], [-10.9, 1.27, 34.88], [-0.74, 4.47, 34.88], [-2.93, 2.87, 33.89], [-0.01, 5.77, 33.91], [-10.34, 5.03, 32.94], [-1.31, 0.71, 32.94], [-1.3, 3.73, 31.92], [-10.34, 2.02, 31.9], [-2.82, 5.77, 30.85], [-0.01, 2.88, 30.99], [-0.87, 1.71, 30.01], [-10.79, 4.07, 30.01], [-5.0, 1.18, 46.93], [-6.66, 4.58, 46.93], [-8.73, 2.87, 45.98], [-5.82, 5.78, 45.95], [-4.51, 4.94, 45.04], [-7.13, 0.8, 45.02], [-7.12, 3.6, 43.93], [-4.53, 2.14, 43.93], [-8.73, 5.78, 42.99], [-5.82, 2.87, 42.96], [-6.56, 1.57, 41.99], [-5.09, 4.17, 41.99], [-7.99, 4.17, 40.95], [-3.65, 1.57, 40.95], [-5.82, 5.78, 39.95], [-8.73, 2.87, 39.97], [-7.44, 2.18, 38.97], [-4.21, 3.56, 38.97], [-4.21, 0.65, 37.9], [-7.44, 5.08, 37.9], [-5.82, 2.87, 36.92], [-8.73, 5.78, 36.89], [-3.65, 4.47, 35.92], [-8.0, 1.27, 35.92], [-5.09, 1.27, 34.88], [-6.55, 4.47, 34.88], [-8.72, 2.87, 33.89], [-5.82, 5.77, 33.9], [-4.53, 5.05, 32.92], [-7.12, 0.69, 32.92], [-7.12, 3.69, 31.84], [-4.52, 2.07, 31.83], [-8.82, 5.8, 30.85], [-5.82, 2.88, 30.91], [-6.63, 1.66, 29.93], [-5.02, 4.12, 29.93]], "largest_force_eV_per_A": 0.068}, "notes_on_the_results": {"warnings": ["AgIn₅Se₈'s bare levels, and so the dipole, are those of its partly filled plane, and may be far from a real surface's. So may the line-up, where the crystals hardly bond.", "In the slab of BaMoO₄, the elements' potentials have shifted from the bulk's by amounts that differ by 0.36 eV, and their mean places its edges."]}, "run_times": ["structure search with the learned potential PET-MAD and D3 (128 atoms): 446 s on 16 vCPUs (AMD EPYC).", "r²SCAN+rVV10 potentials and edges of a bulk crystal in our DFT code, 2 runs (12 to 14 atoms): 6 to 7 s each on 16 vCPUs (AMD EPYC).", "HSE06 band edges of a bulk crystal in our DFT code, 2 runs (12 to 14 atoms): 9 to 17 s each on 16 vCPUs (AMD EPYC).", "r²SCAN+rVV10 relaxation of a slab in our DFT code, 3 runs (56 to 128 atoms): 39 to 256 s each on 16 vCPUs (AMD EPYC, Intel Xeon).", "r²SCAN+rVV10 single point of a slab in our DFT code, 3 runs (56 to 128 atoms): 37 to 170 s each on 16 vCPUs (AMD EPYC, Intel Xeon)."]}